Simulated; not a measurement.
{"property": "local vibrational modes of a defect", "host": "crystalline InGaZnO₄, with Ga and Zn ordered in rows", "formula": "InGaZnO4", "defect": "Al on a site of Ga paired with a vacancy of O", "symbol": "Al_Ga–v_O", "charge": "+2", "space_group_of_the_host": "P2/m", "series": ["Local modes of Al on a site of Ga paired with another defect, in crystalline InGaZnO₄, with Ga and Zn ordered in rows", "Local modes of Al_Ga–v_O in crystalline InGaZnO₄, with Ga and Zn ordered in rows, by charge", "Local modes of Al_Ga–v_O(+2) across hosts"], "method": "Every value is calculated by DFT, and not measured, in the plane-wave PAW program VASP 6.6.1, and is in the meta-GGA r²SCAN unless it's under another method's name. The cell has 84 sites, on the lattice of r²SCAN in our DFT code, with one mean-value k-point, a cutoff of 500 eV and the PAW files Al, Ga_d_GW, In_d, O_GW_new and Zn_GW. Its charge has a uniform background, and its forces no correction for that. Each run began with a rough one in PBEsol, from neutral atoms, whose mismatch in charge can set off a BRMIX warning there. The form and spin that it starts from were the lowest at this charge in HSE06, in a search of many sites, shapes and spins in our DFT code, on an earlier build, in which this charge is stable for some Fermi levels. That leaves out states whose carrier spreads into the host's bands. Such a search misses a lower form in about 4% of cases. r²SCAN relaxed that start, and moved the light atom (Al#1) by ±0.02 Å along three axes. The other force constants began as the perfect supercell's in r²SCAN, with guessed springs for new bonds. Those that a local mode needs were then calculated, by further moves along it, until at least 95% of it lay along calculated moves. That analysis is by our own code. To compare methods, the screened hybrid HSE06 and the GGAs PBEsol and RPBE were each set to relax the defect in that cell, and to move it there along the highest of those modes, up to three (only the highest of a degenerate set), allowing for a small change in their shape. All keep that one lattice. Each method's own would change its values. There is no dispersion term, spin–orbit coupling, temperature or zero-point expansion of the lattice.", "lab_check": "For modes of heavier atoms, r²SCAN passed a check against 45 measured lines in semiconductors, with none in an oxide. It found no mode for one. Its harmonic values of the rest were 2.0% off on average and 9% at worst, and its changes between defects in one host were 8% off, with the right sign in 269 of the 270 that were over 3%. HSE06 was about 2% off, and PBEsol and RPBE 3 to 4% too low. Over both H and heavier atoms, 45 isotope shifts were 4.6% off. Most of the measured lines were read in abstracts, reviews and tables, and no mode in a gap of the host's bands was among them.", "known_error": "In 95 defects in oxides, nitrides and other crystals with wide gaps, a cell of about twice this size changed local modes by 0.5% on average and 2.6% at most, but for one that relaxed otherwise. A 2×2×2 k-mesh changed those of about 120 defects by 0.2% on average and 3% at most. Harder PAW files at 950 eV changed 115 defects' modes by 0.5% on average and 7% at most. Moving every atom changed three defects' by at most 0.2%. A mode near a band's edge can count as local in one cell and not in another, and one can be missed if it's weakly localised, above all in a gap, or if it lies mostly on a displaced neighbour. Under 1,000 cm⁻¹ HSE06's values, which come from its forces, are now and then rough. ", "definitions": "A local mode here lies outside the perfect crystal's phonon bands (over 1% above their top, or in a gap and 2.5% clear of them), and has at least 30% of its kinetic energy on the light atoms and their neighbours. The defect's other atoms may have modes of their own, which are given apart, and only where they were calculated and lie over 2% above the bands. The point group is that of the atoms within about 3 Å of the defect, to 0.05 Å. Modes that it makes degenerate are given as one, at their mean, since the cell's shape and its k-points can split them, and can lower the point group too. Wavenumbers are harmonic unless they're called anharmonic, and are for each element's commonest isotope. Whether a mode shows in infrared absorption or Raman scattering isn't calculated. A light atom's force constants and own wavenumbers are with every other atom held, along its three principal axes, and aren't lines of a spectrum. Its quartiles are those of the wavenumbers among which its kinetic energy along that axis is shared once all atoms move. Inside the host's bands these are rough, since they rest mostly on the perfect crystal's force constants, and are no sharp lines. A small v is a vacancy.", "notes": ["In the search r²SCAN preferred a somewhat different structure, so in r²SCAN this one may be metastable."], "structure_in_r²SCAN": {"shape": "One Al lies 0.39 Å from a 5-fold site of Ga, with 4 O at 1.73 to 1.81 Å. A 4-fold site of O is empty, 2.33 Å from the Al.", "point_group": "C1", "atoms_Å": {"Al#1": "0.000 0.000 0.000", "O#2": "1.445 0.849 0.443", "O#3": "-1.488 0.883 0.332", "O#4": "0.039 -1.724 0.370", "O#5": "0.050 0.013 -1.805", "O#6": "1.593 2.740 -1.881", "O#7": "3.173 -0.011 -1.795", "O#8": "1.604 0.852 -4.106"}, "largest_force_left_eV/Å": 0.005}, "electrons_in_r²SCAN": {"net_spin_μB": 0, "least_gap_within_one_spin_at_the_k_point_eV": 2.47, "energies_of_other_net_spins_above_it_unrelaxed_eV": {"2 μB": 2.53}}, "top_of_the_host's_phonon_bands_in_r²SCAN": "697 cm⁻¹, from the force constants of a perfect cell of 168 sites. Those lack the long-range field of the longest longitudinal optical waves, which may lie higher, or in a gap. Without that field a gap among the optical bands can also close, and a mode in it then isn't listed.", "local_modes": [{"r²SCAN_wavenumber_cm⁻¹": 816, "degeneracy": 1, "lies": "17% above the host's phonon bands", "motion": "It mainly stretches O#2–Al#1.", "shares_of_its_kinetic_energy": {"O#2": 0.57, "Al#1": 0.35, "O#3": 0.02}, "moves_for_a_longest_of_1": {"Al#1": "-0.52 -0.28 -0.09", "O#2": "0.83 0.50 0.26", "O#3": "0.18 -0.09 -0.05", "O#4": "0.01 0.15 -0.04"}, "changes_of_bonds_with_those_moves": {"Al#1–O#2": 1.6, "Al#1–O#3": -0.48, "Al#1–O#4": -0.4}, "isotopes_in_r²SCAN": [{"change": "¹⁸O in place of ¹⁶O at O#2", "wavenumber_cm⁻¹": 792, "shift_cm⁻¹": -24.3}], "by_method_cm⁻¹": {"r²SCAN": 816, "HSE06": 801, "PBEsol": 770, "RPBE": 785}, "methods'_range_as_%_of_their_mean": 5.8}, {"r²SCAN_wavenumber_cm⁻¹": 779, "degeneracy": 1, "lies": "12% above the host's phonon bands", "shares_of_its_kinetic_energy": {"Al#1": 0.35, "O#3": 0.31, "O#4": 0.26}, "moves_for_a_longest_of_1": {"Al#1": "0.40 -0.71 0.00", "O#2": "0.04 0.07 0.02", "O#3": "-0.77 0.59 0.22", "O#4": "-0.12 0.87 -0.21"}, "changes_of_bonds_with_those_moves": {"Al#1–O#3": 1.69, "Al#1–O#4": -1.61}, "by_method_cm⁻¹": {"r²SCAN": 779, "HSE06": 778, "PBEsol": 763, "RPBE": 773}, "methods'_range_as_%_of_their_mean": 2.1}, {"r²SCAN_wavenumber_cm⁻¹": 734, "degeneracy": 1, "lies": "5% above the host's phonon bands, but so near them that the longest longitudinal optical waves, which the cell lacks, may reach it", "motion": "It's mostly a motion of other atoms, with under a tenth of its kinetic energy on Al#1.", "shares_of_its_kinetic_energy": {"O#4": 0.39, "O#3": 0.34, "O#2": 0.1, "Al#1": 0.05, "O#8": 0.03}, "moves_for_a_longest_of_1": {"Al#1": "0.14 0.12 -0.20", "O#2": "0.41 0.25 0.14", "O#3": "-0.71 0.57 0.21", "O#4": "0.16 -0.96 0.23", "O#5": "0.04 0.02 -0.18", "O#6": "-0.02 0.18 0.03", "O#7": "0.16 -0.12 0.04", "O#8": "0.00 0.01 -0.26"}, "changes_of_bonds_with_those_moves": {"Al#1–O#2": 0.38, "Al#1–O#3": 1.02, "Al#1–O#4": 1.15}, "by_method_cm⁻¹": {"r²SCAN": 734, "HSE06": 734, "PBEsol": 710, "RPBE": 725}, "methods'_range_as_%_of_their_mean": 3.3}, {"r²SCAN_wavenumber_cm⁻¹": 711, "degeneracy": 1, "lies": "2% above the host's phonon bands, but so near them that the longest longitudinal optical waves, which the cell lacks, may reach it", "motion": "It's mostly a motion of other atoms, with under a tenth of its kinetic energy on Al#1.", "shares_of_its_kinetic_energy": {"O#8": 0.43, "O#5": 0.23, "O#7": 0.1, "O#6": 0.08, "Al#1": 0.05, "O#4": 0.02}, "moves_for_a_longest_of_1": {"Al#1": "0.01 0.02 0.27", "O#2": "0.06 0.03 -0.06", "O#3": "-0.13 0.15 0.03", "O#4": "0.08 -0.20 0.04", "O#5": "0.30 0.16 -0.65", "O#6": "0.11 -0.42 -0.09", "O#7": "-0.34 0.32 -0.13", "O#8": "-0.02 -0.07 1.00"}, "changes_of_bonds_with_those_moves": {"Al#1–O#3": 0.14, "Al#1–O#4": 0.17, "Al#1–O#5": 0.93}}], "light_atoms_in_r²SCAN": [{"atom": "Al#1", "neighbours_Å": {"O#2": 1.734, "O#3": 1.762, "O#4": 1.764, "O#5": 1.806}, "principal_axes": [{"axis": "-0.88 -0.47 -0.09", "force_constant_eV/Å²": 31.9, "own_wavenumber_cm⁻¹": 567, "quartiles_cm⁻¹": [340, 380, 820]}, {"axis": "-0.47 0.88 -0.01", "force_constant_eV/Å²": 29.8, "own_wavenumber_cm⁻¹": 548, "quartiles_cm⁻¹": [360, 390, 780]}, {"axis": "-0.09 -0.03 1.00", "force_constant_eV/Å²": 22.0, "own_wavenumber_cm⁻¹": 471, "quartiles_cm⁻¹": [280, 390, 670]}]}], "bonds_by_method_Å": {"mean from Al#1 to O#2, O#3 and O#4": {"r²SCAN": 1.753, "HSE06": 1.756, "PBEsol": 1.765, "RPBE": 1.759}}, "host_crystal": {"primitive_cell_Å": ["6.6346 0.0248 0.0275", "-1.6479 2.8543 0.0000", "1.6985 0.9806 8.6074"], "supercell_matrices": {"84 sites": [[1, 2, -1], [0, -2, -1], [-1, 2, 0]]}}, "run_times": ["r²SCAN relaxation, force constants and local modes, in VASP, in the small cell (83 atoms): 10,401 s on 16 vCPUs (Intel Xeon).", "HSE06 relaxation and displacements, in VASP, in the small cell (83 atoms): 6,270 s on 32 vCPUs (AMD EPYC).", "PBEsol relaxation and displacements, in VASP, in the small cell (83 atoms): 2,233 s on 16 vCPUs (Intel Xeon).", "RPBE relaxation and displacements, in VASP, in the small cell (83 atoms): 1,595 s on 16 vCPUs (AMD EPYC).", "r²SCAN single point at another spin, in VASP, in the small cell (83 atoms): 530 s on 16 vCPUs (AMD EPYC)."]}